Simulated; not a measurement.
{"material": "Fm-3m Pd(110) on Pnma YF₃(010)", "family": "metals on semiconductors and insulators", "design": {"substrate": "YF3", "film": "Pd", "fit": 1}, "method": "One abrupt interface between two stoichiometric slabs in vacuum, at 0 K, with the film strained to the substrate. Indices are on the axes of each space group's standard setting. Each crystal was relaxed beforehand in r²SCAN+rVV10 in VASP. The learned potential PET-MAD ranked its faces and endings, and with D3 chose the arrangement, and but for magnetic metals and some other magnets set the film's thinning and inner displacements and each slab's far face, which DFT holds as they are. r²SCAN+rVV10 in our DFT code (PAW, 480 eV, dipole correction) relaxed up to 6 Å on each side of the interface, and the same atoms of each slab alone, for up to three pairs of endings. The values are those of the pair with the highest work of separation less the cost of its two cuts, which is the potential's less what the bare slabs gain in DFT. Band edges are those of the unstrained bulk crystals in HSE06, plus any spin–orbit shift from r²SCAN in VASP, lined up by the atoms' potentials in each slab's middle, and followed to the interface along any field there.", "check_against_measurements": {"summary": "The barriers were compared with published measurements on 249 pairs, whatever face was measured and with a pair's two barriers related by its measured gap, and were 0.45 eV off for electrons and 0.53 for holes (root mean square), with the largest misses on wide gaps. Their differences between two substrates under one metal beat predicting none, though for electrons only narrowly without the gaps of over 5 eV, but those between two metals on one substrate didn't: they were 0.44 eV off against 0.38, though 70% of those measured at 0.2 eV or more had the right sign. The works were compared with those of 62 pairs, mostly from liquid drops on ceramics or glass and then raised by 28% (the median by which the solid metals' calculated surface energies exceed their liquids' measured surface tensions), and were 0.76 J/m² too high on average, most of all on nitrides, SiC and diamond, and their differences were worse than predicting none (1.04 against 0.54 J/m²). The dipole is unchecked. Where two metals' barriers were calculated to differ by 0.65 eV or more, the measured difference was typically a third of that, so a ranking of metals is the calculation's, and may not hold in real contacts. The 25 electron barriers that were calculated at 0.6 eV or less, with 1.5 eV or more for holes, were 0.5 eV too low on average. About a fifth of the library was added after this comparison: most of its magnets, ordered alloys and semimetals, every crystal of over 24 atoms, and those with Pr, Nd or a noble gas. Eleven electron barriers with those metals, seven of them Cr's, were then 0.77 eV off, or 0.43 without Cr on BN, which was 2.2 eV too low. Three more were stopped unfinished.", "properties": {"electron barrier": {"bar": "missed, with an error in a change of substrate of 0.63 eV, against a bar of 0.40 and 1.31 for predicting no change", "least_change_taken_as_resolved": "0.65 eV"}, "hole barrier": {"bar": "missed, with an error in a change of substrate of 0.80 eV, against a bar of 0.40 and 1.71 for predicting no change", "least_change_taken_as_resolved": "0.8 eV"}}, "failed": {"a barrier's change between two metals on one substrate": "an error of 0.44 eV, against a bar of 0.40 and 0.38 for predicting no change", "work of separation": "an error in a change of 1.04 J/m², against a bar of 0.45 and 0.54 for predicting no change"}}, "known_limit": "Against measurements of liquid metals on crystals with a gap, this method's works of separation did worse than predicting no change. They are those of ideal, clean faces, and can be many times the measured ones, above all on diamond, SiC and nitrides.", "warnings": ["Nothing tests how far the two crystals would react in time, or whether this interface could be grown. Other faces, endings or oxygen contents can give very different values."], "substrate": {"formula": "YF3", "space_group": "Pnma", "lattice_lengths_A": [6.37, 6.835, 4.34], "face": "(010)", "cells_in_the_ending": 1, "outer_planes_before_relaxing": "F₂, Y₂F₂ at 1.3 Å, F₂ at 2.6 Å", "on_the_relaxed_bare_face": "each element's outermost atom lies at a depth of 0.0 Å for F and 1.3 Å for Y", "hse06_gap_eV": 10.31, "r2scan_rvv10_gap_without_spin_orbit_coupling_eV": 8.72, "spin_orbit_coupling_included": true, "bare_ionisation_energy_eV": 10.79, "bare_electron_affinity_eV": 0.48}, "film": {"formula": "Pd", "space_group": "Fm-3m", "lattice_lengths_A": [3.897, 3.897, 3.897], "face": "(110)", "cells_in_the_ending": 1, "outer_planes_before_relaxing": "Pd, Pd at 1.4 Å, Pd at 2.8 Å", "note": "The lattice lengths are the unstrained crystal's, and the bare levels the strained film's.", "bare_work_function_eV": 4.94}, "fit": "8 cells of Pd(110) on 3 of YF₃(010), with [001] along [101], in 82.9 Å² and 216 atoms; the film is strained by +0.1% and −3.6% in the plane and +2.3% along its normal", "values": {"electron_barrier_eV": 4.06, "hole_barrier_eV": 6.26, "work_of_separation_J_per_m2": 0.53, "shortest_distance_across_A": 2.28, "interface_dipole_eV": 0.41}, "standard_errors": {}, "definitions": {"electron_barrier_eV": "The substrate's conduction edge less the Fermi level.", "hole_barrier_eV": "The Fermi level less the substrate's valence edge.", "work_of_separation_J_per_m2": "The energy to part the interface into two relaxed slabs, with the film still strained.", "shortest_distance_across_A": "The shortest distance between an atom of the substrate and one of the film.", "interface_dipole_eV": "How far joining raises the film's levels against the substrate's, from where a common vacuum level puts them."}, "search": ["the learned potential PET-MAD, with D3's dispersion, relaxed 32 placings, and has a work of separation of 0.63 J/m² for this one", "YF₃ ends, before relaxing and in one cell of its face, in F₂, Y₂F₂ at 1.3 Å, F₂ at 2.6 Å"], "other_endings": [], "bonding": "shortest distance across 2.28 Å (Pd–F, the film's atom first); contacts within 1.17 times their covalent radii and 0.7 Å of both atoms' shortest: Pd–F 1.2 per nm² at 2.28 Å, Pd–Y 2.4 per nm² at 3.30–3.32 Å", "structure": {"cell_A": [[4.34, 6.37, 0.0], [-8.679, 6.37, 0.0], [0.0, 0.0, 46.08]], "symbols": "F F Y Y F F F F F F Y Y F F F F F F Y Y F F F F F F Y Y F F F F F F Y Y F F F F F F Y Y F F F F F F Y Y F F F F F F Y Y F F F F F F Y Y F F F F F F Y Y F F F F F F Y Y F F F F F F Y Y F F F F F F Y Y F F F F F F Y Y F F F F F F Y Y F F F F F F Y Y F F F F F F Y Y F F F F F F Y Y F F F F Pd Pd Pd Pd Pd Pd Pd Pd Pd Pd Pd Pd Pd Pd Pd Pd Pd Pd Pd Pd Pd Pd Pd Pd Pd Pd Pd Pd Pd Pd Pd Pd Pd Pd Pd Pd Pd Pd Pd Pd Pd Pd Pd Pd Pd Pd Pd Pd Pd Pd Pd Pd Pd Pd Pd Pd Pd Pd Pd Pd Pd Pd Pd Pd Pd Pd Pd Pd Pd Pd Pd Pd", "substrate_atoms": 144, "positions_from_the_learned_potential_A": [[-1.57, 10.56, 6.62], [-0.6, 7.38, 6.62], [-4.68, 5.56, 7.88], [-1.83, 8.74, 7.89], [-3.89, 9.69, 7.84], [-2.61, 6.5, 7.84], [-0.55, 7.42, 9.2], [-1.62, 10.61, 9.2], [-3.82, 11.7, 10.04], [-2.69, 8.51, 10.04], [-4.07, 7.21, 11.33], [-2.45, 10.39, 11.33], [-0.37, 9.42, 11.34], [-6.14, 6.23, 11.34], [-2.68, 8.5, 12.62], [-3.83, 11.68, 12.62], [-1.66, 10.61, 13.48], [-0.51, 7.43, 13.48], [-4.61, 5.54, 14.76], [-1.9, 8.72, 14.76], [-3.97, 9.69, 14.76], [-2.54, 6.5, 14.76], [-0.51, 7.43, 16.03], [-1.66, 10.61, 16.03], [-3.83, 11.68, 16.9], [-2.68, 8.5, 16.9], [-4.07, 7.2, 18.17], [-2.44, 10.39, 18.17], [-0.37, 9.42, 18.17], [-6.14, 6.24, 18.17], [-2.68, 8.5, 19.45], [-3.83, 11.68, 19.45], [-1.66, 10.61, 20.31], [-0.51, 7.43, 20.31], [-4.61, 5.53, 21.59], [-1.91, 8.71, 21.59], [-3.97, 9.68, 21.61], [-2.54, 6.5, 21.61], [-0.52, 7.41, 22.9], [-1.64, 10.58, 22.92], [-3.79, 11.68, 23.72], [-2.72, 8.49, 23.76], [-4.04, 7.18, 25.08], [-2.49, 10.35, 25.05], [-0.41, 9.41, 25.14], [-6.09, 6.21, 25.16], [-2.74, 8.53, 26.31], [-3.9, 11.71, 26.23], [2.77, 4.19, 6.62], [-4.94, 7.38, 6.62], [-4.68, 11.93, 7.88], [-6.17, 8.74, 7.89], [0.45, 3.32, 7.84], [-6.95, 6.5, 7.84], [-4.89, 7.42, 9.2], [2.72, 4.24, 9.2], [0.52, 5.33, 10.04], [-7.03, 8.51, 10.04], [0.27, 0.84, 11.33], [1.89, 4.02, 11.33], [-4.71, 9.42, 11.34], [2.54, 6.23, 11.34], [-7.02, 8.5, 12.62], [0.51, 5.31, 12.62], [2.68, 4.24, 13.48], [-4.85, 7.43, 13.48], [-4.61, 11.91, 14.76], [-6.24, 8.72, 14.76], [0.37, 3.32, 14.76], [-6.88, 6.5, 14.76], [-4.85, 7.43, 16.03], [2.68, 4.24, 16.03], [0.51, 5.31, 16.9], [-7.02, 8.5, 16.9], [0.27, 0.83, 18.17], [1.9, 4.02, 18.17], [-4.71, 9.42, 18.17], [2.54, 6.24, 18.17], [-7.02, 8.5, 19.45], [0.51, 5.31, 19.45], [2.68, 4.24, 20.31], [-4.85, 7.43, 20.31], [-4.61, 11.89, 21.57], [-6.24, 8.71, 21.58], [0.37, 3.32, 21.61], [-6.88, 6.5, 21.61], [-4.88, 7.4, 22.92], [2.7, 4.23, 22.9], [0.53, 5.31, 23.74], [-7.05, 8.49, 23.73], [0.29, 0.82, 24.98], [1.86, 4.0, 25.01], [-4.78, 9.41, 25.11], [2.57, 6.25, 25.04], [-7.1, 8.49, 26.27], [0.61, 5.36, 26.32], [-1.57, 4.19, 6.62], [-0.6, 1.01, 6.62], [-0.34, 5.56, 7.88], [-1.83, 2.38, 7.89], [-3.89, 3.32, 7.84], [1.73, 6.5, 7.84], [-0.55, 1.05, 9.2], [-1.62, 4.24, 9.2], [-3.82, 5.33, 10.04], [-2.69, 2.14, 10.04], [0.27, 7.21, 11.33], [-2.45, 4.02, 11.33], [-0.37, 3.05, 11.34], [-1.8, 6.23, 11.34], [-2.68, 2.13, 12.62], [-3.83, 5.31, 12.62], [-1.66, 4.24, 13.48], [-0.51, 1.06, 13.48], [-0.27, 5.54, 14.76], [-1.9, 2.35, 14.76], [-3.97, 3.32, 14.76], [1.8, 6.5, 14.76], [-0.51, 1.06, 16.03], [-1.66, 4.24, 16.03], [-3.83, 5.31, 16.9], [-2.68, 2.13, 16.9], [0.27, 7.2, 18.17], [-2.44, 4.02, 18.17], [-0.37, 3.05, 18.17], [-1.8, 6.24, 18.17], [-2.68, 2.13, 19.45], [-3.83, 5.31, 19.45], [-1.66, 4.24, 20.31], [-0.51, 1.06, 20.31], [-0.27, 5.53, 21.57], [-1.91, 2.35, 21.57], [-3.97, 3.32, 21.6], [1.8, 6.5, 21.61], [-0.52, 1.05, 22.88], [-1.65, 4.23, 22.89], [-3.8, 5.32, 23.76], [-2.71, 2.14, 23.73], [0.32, 7.19, 25.01], [-2.46, 4.02, 25.01], [-0.4, 3.07, 25.09], [-1.72, 6.24, 25.11], [-2.66, 2.15, 26.26], [-3.7, 5.32, 26.34], [-0.11, 4.35, 39.46], [-0.11, 6.74, 38.14], [-0.11, 4.35, 36.71], [-0.11, 6.74, 35.3], [-0.11, 4.35, 33.92], [-0.11, 6.74, 32.53], [-0.12, 4.36, 31.12], [-0.15, 6.73, 29.7], [-0.14, 4.35, 28.34], [2.06, 7.54, 39.46], [-2.28, 3.56, 38.14], [2.06, 7.54, 36.71], [-2.28, 3.56, 35.3], [2.06, 7.54, 33.92], [-2.28, 3.56, 32.53], [2.05, 7.54, 31.12], [-2.29, 3.57, 29.7], [2.04, 7.54, 28.4], [-2.28, 5.95, 39.46], [-2.28, 8.33, 38.14], [-2.28, 5.95, 36.71], [-2.28, 8.34, 35.3], [-2.28, 5.95, 33.92], [-2.28, 8.33, 32.54], [-2.29, 5.94, 31.13], [-2.29, 8.34, 29.72], [-2.3, 5.97, 28.32], [-0.11, 9.13, 39.46], [-4.45, 5.15, 38.14], [-0.11, 9.13, 36.71], [-4.45, 5.15, 35.3], [-0.11, 9.13, 33.92], [-4.45, 5.15, 32.54], [-0.11, 9.13, 31.13], [-4.45, 5.16, 29.71], [-0.14, 9.12, 28.37], [-4.45, 7.54, 39.46], [-4.45, 9.93, 38.14], [-4.45, 7.54, 36.71], [-4.45, 9.93, 35.3], [-4.45, 7.54, 33.92], [-4.45, 9.93, 32.54], [-4.45, 7.54, 31.15], [-4.44, 9.93, 29.73], [-4.45, 7.56, 28.35], [-2.28, 10.72, 39.46], [-6.62, 6.74, 38.14], [-2.28, 10.72, 36.71], [-6.62, 6.74, 35.3], [-2.28, 10.72, 33.92], [-6.63, 6.75, 32.53], [-2.28, 10.73, 31.15], [-6.6, 6.75, 29.71], [-2.25, 10.72, 28.38], [-6.61, 9.13, 39.46], [2.06, 5.15, 38.14], [-6.62, 9.13, 36.71], [2.06, 5.15, 35.3], [-6.62, 9.13, 33.92], [2.06, 5.15, 32.53], [-6.62, 9.14, 31.12], [2.05, 5.16, 29.72], [-6.58, 9.17, 28.38], [-4.45, 12.32, 39.46], [-0.11, 1.97, 38.14], [-4.45, 12.32, 36.71], [-0.11, 1.97, 35.3], [-4.45, 12.32, 33.92], [-0.11, 1.97, 32.53], [-4.45, 12.33, 31.11], [-0.1, 1.98, 29.7], [-4.43, 12.3, 28.4]], "relaxed_positions_A": [[-1.57, 10.56, 6.62], [-0.6, 7.38, 6.62], [-4.68, 5.56, 7.88], [-1.83, 8.74, 7.89], [-3.89, 9.69, 7.84], [-2.61, 6.5, 7.84], [-0.55, 7.42, 9.2], [-1.62, 10.61, 9.2], [-3.82, 11.7, 10.04], [-2.69, 8.51, 10.04], [-4.07, 7.21, 11.33], [-2.45, 10.39, 11.33], [-0.37, 9.42, 11.34], [-6.14, 6.23, 11.34], [-2.68, 8.5, 12.62], [-3.83, 11.68, 12.62], [-1.66, 10.61, 13.48], [-0.51, 7.43, 13.48], [-4.61, 5.54, 14.76], [-1.9, 8.72, 14.76], [-3.97, 9.69, 14.76], [-2.54, 6.5, 14.76], [-0.51, 7.43, 16.03], [-1.66, 10.61, 16.03], [-3.83, 11.68, 16.9], [-2.68, 8.5, 16.9], [-4.07, 7.2, 18.17], [-2.44, 10.39, 18.17], [-0.37, 9.42, 18.17], [-6.14, 6.24, 18.17], [-2.68, 8.5, 19.45], [-3.83, 11.68, 19.45], [-1.66, 10.61, 20.31], [-0.51, 7.43, 20.31], [-4.62, 5.53, 21.6], [-1.9, 8.72, 21.6], [-3.97, 9.69, 21.59], [-2.55, 6.51, 21.59], [-0.52, 7.42, 22.89], [-1.63, 10.59, 22.91], [-3.78, 11.68, 23.7], [-2.73, 8.49, 23.73], [-4.04, 7.17, 25.07], [-2.49, 10.34, 25.07], [-0.4, 9.4, 25.1], [-6.11, 6.2, 25.12], [-2.73, 8.5, 26.26], [-3.94, 11.69, 26.19], [2.77, 4.19, 6.62], [-4.94, 7.38, 6.62], [-4.68, 11.93, 7.88], [-6.17, 8.74, 7.89], [0.45, 3.32, 7.84], [-6.95, 6.5, 7.84], [-4.89, 7.42, 9.2], [2.72, 4.24, 9.2], [0.52, 5.33, 10.04], [-7.03, 8.51, 10.04], [0.27, 0.84, 11.33], [1.89, 4.02, 11.33], [-4.71, 9.42, 11.34], [2.54, 6.23, 11.34], [-7.02, 8.5, 12.62], [0.51, 5.31, 12.62], [2.68, 4.24, 13.48], [-4.85, 7.43, 13.48], [-4.61, 11.91, 14.76], [-6.24, 8.72, 14.76], [0.37, 3.32, 14.76], [-6.88, 6.5, 14.76], [-4.85, 7.43, 16.03], [2.68, 4.24, 16.03], [0.51, 5.31, 16.9], [-7.02, 8.5, 16.9], [0.27, 0.83, 18.17], [1.9, 4.02, 18.17], [-4.71, 9.42, 18.17], [2.54, 6.24, 18.17], [-7.02, 8.5, 19.45], [0.51, 5.31, 19.45], [2.68, 4.24, 20.31], [-4.85, 7.43, 20.31], [-4.61, 11.9, 21.59], [-6.23, 8.72, 21.59], [0.38, 3.32, 21.58], [-6.88, 6.5, 21.58], [-4.88, 7.4, 22.9], [2.7, 4.23, 22.89], [0.54, 5.31, 23.71], [-7.05, 8.5, 23.71], [0.29, 0.81, 24.98], [1.87, 4.0, 25.01], [-4.78, 9.4, 25.06], [2.57, 6.24, 25.0], [-7.07, 8.49, 26.23], [0.59, 5.34, 26.26], [-1.57, 4.19, 6.62], [-0.6, 1.01, 6.62], [-0.34, 5.56, 7.88], [-1.83, 2.38, 7.89], [-3.89, 3.32, 7.84], [1.73, 6.5, 7.84], [-0.55, 1.05, 9.2], [-1.62, 4.24, 9.2], [-3.82, 5.33, 10.04], [-2.69, 2.14, 10.04], [0.27, 7.21, 11.33], [-2.45, 4.02, 11.33], [-0.37, 3.05, 11.34], [-1.8, 6.23, 11.34], [-2.68, 2.13, 12.62], [-3.83, 5.31, 12.62], [-1.66, 4.24, 13.48], [-0.51, 1.06, 13.48], [-0.27, 5.54, 14.76], [-1.9, 2.35, 14.76], [-3.97, 3.32, 14.76], [1.8, 6.5, 14.76], [-0.51, 1.06, 16.03], [-1.66, 4.24, 16.03], [-3.83, 5.31, 16.9], [-2.68, 2.13, 16.9], [0.27, 7.2, 18.17], [-2.44, 4.02, 18.17], [-0.37, 3.05, 18.17], [-1.8, 6.24, 18.17], [-2.68, 2.13, 19.45], [-3.83, 5.31, 19.45], [-1.66, 4.24, 20.31], [-0.51, 1.06, 20.31], [-0.28, 5.54, 21.59], [-1.9, 2.35, 21.58], [-3.96, 3.32, 21.58], [1.8, 6.51, 21.59], [-0.52, 1.05, 22.87], [-1.65, 4.24, 22.88], [-3.79, 5.32, 23.73], [-2.72, 2.14, 23.7], [0.32, 7.18, 25.01], [-2.46, 4.01, 25.01], [-0.39, 3.07, 25.05], [-1.72, 6.22, 25.06], [-2.62, 2.12, 26.21], [-3.72, 5.3, 26.28], [-0.11, 4.37, 39.43], [-0.11, 6.76, 38.11], [-0.11, 4.37, 36.67], [-0.11, 6.76, 35.27], [-0.12, 4.37, 33.89], [-0.12, 6.76, 32.48], [-0.12, 4.37, 31.07], [-0.15, 6.75, 29.66], [-0.14, 4.37, 28.31], [2.06, 7.56, 39.43], [-2.28, 3.58, 38.11], [2.06, 7.56, 36.67], [-2.28, 3.58, 35.27], [2.05, 7.56, 33.89], [-2.29, 3.57, 32.48], [2.05, 7.56, 31.07], [-2.3, 3.59, 29.65], [2.04, 7.55, 28.37], [-2.28, 5.96, 39.43], [-2.28, 8.35, 38.11], [-2.28, 5.97, 36.67], [-2.28, 8.35, 35.27], [-2.29, 5.96, 33.89], [-2.29, 8.35, 32.5], [-2.29, 5.96, 31.08], [-2.3, 8.36, 29.68], [-2.3, 5.98, 28.3], [-0.11, 9.15, 39.43], [-4.45, 5.17, 38.11], [-0.11, 9.15, 36.67], [-4.45, 5.17, 35.27], [-0.12, 9.15, 33.89], [-4.45, 5.17, 32.5], [-0.12, 9.15, 31.09], [-4.46, 5.18, 29.68], [-0.15, 9.14, 28.34], [-4.45, 7.56, 39.43], [-4.45, 9.95, 38.11], [-4.45, 7.56, 36.67], [-4.45, 9.95, 35.27], [-4.46, 7.56, 33.89], [-4.46, 9.95, 32.49], [-4.46, 7.56, 31.11], [-4.44, 9.94, 29.68], [-4.46, 7.58, 28.32], [-2.28, 10.74, 39.43], [-6.62, 6.76, 38.11], [-2.28, 10.74, 36.67], [-6.62, 6.76, 35.27], [-2.29, 10.74, 33.89], [-6.63, 6.76, 32.49], [-2.28, 10.75, 31.11], [-6.6, 6.77, 29.66], [-2.25, 10.74, 28.35], [-6.62, 9.15, 39.43], [2.06, 5.17, 38.11], [-6.62, 9.15, 36.67], [2.06, 5.17, 35.27], [-6.62, 9.15, 33.89], [2.05, 5.17, 32.48], [-6.62, 9.16, 31.07], [2.05, 5.17, 29.67], [-6.6, 9.18, 28.34], [-4.45, 12.33, 39.43], [-0.11, 1.98, 38.11], [-4.45, 12.33, 36.67], [-0.11, 1.98, 35.27], [-4.46, 12.33, 33.89], [-0.11, 1.99, 32.48], [-4.45, 12.35, 31.07], [-0.11, 1.99, 29.66], [-4.44, 12.33, 28.37]], "largest_force_eV_per_A": 0.033}, "run_times": ["structure search with the learned potential PET-MAD and D3 (216 atoms): 466 s on 16 vCPUs (AMD EPYC).", "r²SCAN+rVV10 potentials and edges of a bulk crystal in our DFT code (16 atoms): 5 s on 16 vCPUs (AMD EPYC).", "HSE06 band edges of a bulk crystal in our DFT code (16 atoms): 9 s on 16 vCPUs (Intel Xeon).", "r²SCAN+rVV10 relaxation of a slab in our DFT code, 3 runs (72 to 216 atoms): 35 to 670 s each on 16 vCPUs (AMD EPYC).", "r²SCAN+rVV10 single point of a slab in our DFT code (216 atoms): 383 s on 60 vCPUs (AMD EPYC).", "r²SCAN+rVV10 single point of a slab in our DFT code, 2 runs (72 to 144 atoms): 52 to 264 s each on 16 vCPUs (AMD EPYC, Intel Xeon)."]}